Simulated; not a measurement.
{"formula": "PdPt2Cu", "space_group": "Imma", "property": "plasma frequency and Fermi velocity", "method": {"name": "r²SCAN", "program": "The DFT code and BoltzTraP2 26.3.1", "known_error": "In our tests on 28 metals, its plasma frequencies missed the measured ones by 13% in the median and were mostly too high, most of all in the magnets Fe and FeSn, at 1.7 and 2.6 times the measured."}, "notes": ["BoltzTraP2 interpolated the bands from 15625 irreducible k-points. The sums over the Fermi surface are at 300 K, without spin–orbit coupling. The plasma frequency is Drude's, unscreened. All electrons are taken to have one mean free path λ, which isn't calculated. Correlations that make electrons heavier are left out."], "values": {"plasma_frequency_eV": 6.66, "rms_fermi_velocity_1e5_m_per_s": 5.35, "resistivity_times_mean_free_path_1e-16_ohm_m2": 6.51, "lowest_plasma_frequency_eV": 6.2, "highest_plasma_frequency_eV": 7.22, "resistivity_times_mean_free_path_along_best_axis_1e-16_ohm_m2": 5.8, "resistivity_times_mean_free_path_along_worst_axis_1e-16_ohm_m2": 7.78}, "structure": {"cell": {"a": 5.469, "b": 7.745, "c": 5.424}, "sites": [["Pd", "4a", 0, 0, 0], ["Pt", "4b", 0, 0, 0.5], ["Pt", "4c", 0.25, 0.25, 0.25], ["Cu", "4d", 0.25, 0.25, 0.75]], "relaxed_in": "r²SCAN", "starting_structure": "a guess, made by putting other elements into another crystal's structure, and relaxing or resizing it with learned potentials"}, "ground_state": {"method": "r²SCAN", "program": "dft", "energy_above_hull_meV_per_atom": 0, "magnetic_order": "none"}, "notes_on_the_results": {"notes": ["The plasma frequency is 7.22 eV along a, 6.54 along c and 6.20 along b, with a root mean square of 6.66. On their own k-mesh, these sums have 0.85 states per eV and atom at the Fermi level.", "The resistivity times λ is 5.80 × 10⁻¹⁶ Ω m² along a, 6.25 along c and 7.78 along b, with a harmonic mean of 6.51."]}, "run_times": {"this_property": ["r²SCAN single point with band energies (8 atoms, 384 k-points, bands at 125 k-points): 17 s on 4 vCPUs (AMD EPYC).", "r²SCAN single point with band energies, 31 runs (8 atoms, 384 k-points): from 13 s (bands at 280 k-points) to 41 s (bands at 977 k-points) on 16 vCPUs (AMD EPYC), summing to 12 min.", "BoltzTraP2, band interpolation and Boltzmann transport, 4 runs (8 atoms, 14 bands): from 12 s (125 irreducible k-points) to 37 s (1,963 irreducible k-points) on 4 vCPUs (AMD EPYC), summing to 87 s.", "BoltzTraP2, band interpolation and Boltzmann transport, 2 runs (8 atoms, 14 bands): 1.8 min (5,373 irreducible k-points) and 14 min (15,625 irreducible k-points) on 32 vCPUs.", "Together these used 12 vCPU-hours."]}}